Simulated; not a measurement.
{"formula": "LaPdGe", "space_group": "I4_1md", "property": "plasma frequency and Fermi velocity", "method": {"name": "r²SCAN", "program": "The DFT code and BoltzTraP2 26.3.1", "known_error": "In our tests on 28 metals, its plasma frequencies missed the measured ones by 13% in the median and were mostly too high, most of all in the magnets Fe and FeSn, at 1.7 and 2.6 times the measured."}, "notes": ["BoltzTraP2 interpolated the bands from 330 irreducible k-points. The sums over the Fermi surface are at 300 K, without spin–orbit coupling. The plasma frequency is Drude's, unscreened. All electrons are taken to have one mean free path λ, which isn't calculated. Correlations that make electrons heavier are left out."], "caution": "The crystal's structure or ground state is in some doubt; see the notes after the results.", "values": {"plasma_frequency_eV": 3.09, "rms_fermi_velocity_1e5_m_per_s": 3.88, "resistivity_times_mean_free_path_1e-16_ohm_m2": 22.2, "lowest_plasma_frequency_eV": 2.53, "highest_plasma_frequency_eV": 3.33, "resistivity_times_mean_free_path_along_best_axis_1e-16_ohm_m2": 19.1, "resistivity_times_mean_free_path_along_worst_axis_1e-16_ohm_m2": 32.7}, "structure": {"cell": {"a": 4.287, "c": 15.123}, "sites": [["La", "4a", 0, 0, 0], ["Pd", "4a", 0, 0, 0.4154], ["Ge", "4a", 0, 0, 0.5813]], "relaxed_in": "r²SCAN", "starting_structure": "a guess, made by putting other elements into another crystal's structure, and relaxing or resizing it with learned potentials"}, "ground_state": {"method": "r²SCAN", "program": "dft", "energy_above_hull_meV_per_atom": 7, "magnetic_order": "none"}, "notes_on_the_results": {"notes": ["The plasma frequency is 3.33 eV in the ab plane and 2.53 along c, with a root mean square of 3.09. On their own k-mesh, these sums have 0.56 states per eV and atom at the Fermi level.", "The resistivity times λ is 19.1 × 10⁻¹⁶ Ω m² in the ab plane and 32.7 along c, with a harmonic mean of 22.2.", "The remaining notes are on the crystal's structure and ground state.", "The crystal lies 7 meV per atom above another structure of this formula, one built by analogy with a form of PrPdGe, in space group Pnma."]}, "run_times": {"this_property": ["r²SCAN single point with band energies, 2 runs (6 atoms, 400 k-points): 16 s (bands at 60 k-points) and 31 s (bands at 161 k-points) on 4 vCPUs (AMD EPYC).", "r²SCAN single point with band energies, 3 runs (6 atoms, 400 k-points): from 13 s (bands at 330 k-points) to 19 s (bands at 320 k-points) on 16 vCPUs (AMD EPYC), summing to 49 s.", "BoltzTraP2, band interpolation and Boltzmann transport, 3 runs (6 atoms, 7 bands): from 4 s (60 irreducible k-points) to 5 s (161 irreducible k-points) on 4 vCPUs (AMD EPYC), summing to 13 s.", "Together these used 17 vCPU-minutes."]}}